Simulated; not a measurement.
{"material": "R3m MoS₂(0001) on P-4m2 InGaP₂(112) [zincblende (110)]", "family": "junctions of semiconductors and insulators", "design": {"substrate": "InGaP2", "film": "MoS2 R3m", "fit": 1}, "method": "One abrupt interface between two stoichiometric slabs in vacuum, at 0 K, with the film strained to the substrate. Indices are on the axes of each space group's standard setting. Each crystal was relaxed beforehand in r²SCAN+rVV10 in VASP. The learned potential PET-MAD ranked its faces and endings, and with D3 chose the arrangement, and but for magnetic metals and some other magnets set the film's thinning and inner displacements and each slab's far face, which DFT holds as they are. r²SCAN+rVV10 in our DFT code (PAW, 480 eV, dipole correction) relaxed up to 6 Å on each side of the interface, and the same atoms of each slab alone, for up to three pairs of endings. The values are those of the pair with the highest work of separation less the cost of its two cuts, which is the potential's less what the bare slabs gain in DFT. Band edges are those of the unstrained bulk crystals in HSE06, plus any spin–orbit shift from r²SCAN in VASP, lined up by the atoms' potentials in each slab's middle, and followed to the interface along any field there.", "check_against_measurements": {"summary": "The valence offsets were compared with published measurements on 103 pairs, whatever face was measured, and the conduction offsets on 40, many of them derived from measured gaps. They were 0.91 and 0.93 eV off (root mean square). Half of the valence offsets were within 0.38 eV, but 19 missed by over 1 eV, and the worst by 3.9 eV. Sorted afterwards, those with a face that is said to be made neutral by a partly filled plane, or with a warning of a field, did no better than predicting no change, and those with a gap of over 6 eV were about 1.2 eV off. The work and the dipole are unchecked. About a fifth of the library was added after this comparison: most of its magnets, ordered alloys and semimetals, every crystal of over 24 atoms, and those with Pr, Nd or a noble gas.", "properties": {"valence offset": {"bar": "missed, with a mean error in a change of 0.92 eV, against a bar of 0.35 and 1.76 for predicting no change", "least_change_taken_as_resolved": "0.95 eV"}, "conduction offset": {"bar": "missed, with a mean error in a change of 0.70 eV, against a bar of 0.35 and 1.42 for predicting no change", "least_change_taken_as_resolved": "0.95 eV"}}}, "known_limit": "Our DFT code often warns that a k-mesh, which is shifted off Γ, lacks the crystal's symmetry. For 107 bulk crystals with that warning, the HSE06 gaps were within 0.1 eV of VASP's. Its effect on the slabs is untested.", "warnings": ["InGaP₂ is a small ordered cell, which stands for a crystal whose mixed atoms are usually disordered. Its gap and band edges may differ from a random one's by a few tenths of an eV.", "Nothing tests how far the two crystals would react in time, or whether this interface could be grown. Other faces, endings or oxygen contents can give very different values."], "substrate": {"formula": "InGaP2", "space_group": "P-4m2", "lattice_lengths_A": [3.985, 3.985, 5.709], "face": "(112)", "cells_in_the_ending": 1, "outer_planes_before_relaxing": "InGaP₂, InGaP₂ at 2.1 Å", "on_the_relaxed_bare_face": "each element's outermost atom lies at a depth of 0.0 Å for P, 0.7 Å for In and 0.8 Å for Ga", "hse06_gap_eV": 1.78, "r2scan_rvv10_gap_without_spin_orbit_coupling_eV": 1.39, "spin_orbit_coupling_included": true, "bare_ionisation_energy_eV": 5.57, "bare_electron_affinity_eV": 3.79}, "film": {"formula": "MoS2", "space_group": "R3m", "lattice_lengths_A": [3.178, 3.178, 18.608], "face": "(0001)", "cells_in_the_ending": 1, "outer_planes_before_relaxing": "S, Mo at 1.6 Å", "on_the_relaxed_bare_face": "each element's outermost atom lies at a depth of 0.0 Å for S and 1.5 Å for Mo", "note": "The lattice lengths are the unstrained crystal's, and the bare levels the strained film's.", "hse06_gap_eV": 1.41, "r2scan_rvv10_gap_without_spin_orbit_coupling_eV": 1.02, "spin_orbit_coupling_included": true, "bare_ionisation_energy_eV": 5.81, "bare_electron_affinity_eV": 4.4}, "fit": "10 cells of MoS₂(0001) on 2 of InGaP₂(112), with [10-10] along [1-10], in 90.4 Å² and 208 atoms; the film is strained by +2.4% and +1.0% in the plane and −0.6% along its normal", "values": {"valence_offset_eV": -0.18, "conduction_offset_eV": -0.55, "work_of_separation_J_per_m2": 0.27, "shortest_distance_across_A": 3.27, "interface_dipole_eV": 0.07, "alignment": "staggered (type II), with the lower conduction edge in MoS₂ and the higher valence edge in InGaP₂"}, "standard_errors": {}, "definitions": {"valence_offset_eV": "The film's valence edge less the substrate's.", "conduction_offset_eV": "The film's conduction edge less the substrate's.", "work_of_separation_J_per_m2": "The energy to part the interface into two relaxed slabs, with the film still strained.", "shortest_distance_across_A": "The shortest distance between an atom of the substrate and one of the film.", "interface_dipole_eV": "How far joining raises the film's levels against the substrate's, from where a common vacuum level puts them."}, "search": ["the learned potential PET-MAD, with D3's dispersion, relaxed 32 placings, and has a work of separation of 0.28 J/m² for this one", "InGaP₂ ends, before relaxing and in one cell of its face, in InGaP₂, InGaP₂ at 2.1 Å", "MoS₂ ends, before relaxing and in one cell of its face, in S, Mo at 1.6 Å", "InGaP₂'s indices are on its ordered cell's axes, and its (112) is the (110) face of its parent zincblende"], "other_endings": [], "bonding": "shortest distance across 3.27 Å (S–P, the film's atom first); contacts within 1.17 times their covalent radii and 0.7 Å of both atoms' shortest: none", "structure": {"cell_A": [[5.635, 0.0, 0.0], [0.0, 16.044, 0.0], [0.0, 0.0, 60.48]], "symbols": "P In Ga P P In Ga P P In Ga P P In Ga P P In Ga P P In Ga P P In Ga P P In Ga P P In Ga P P In Ga P P In Ga P P In Ga P P In Ga P P In Ga P P In Ga P P In Ga P P In Ga P P In Ga P P In Ga P P In Ga P P In Ga P P In Ga P S Mo S S Mo S S Mo S S Mo S S Mo S S Mo S S Mo S S Mo S S Mo S S Mo S S Mo S S Mo S S Mo S S Mo S S Mo S S Mo S S Mo S S Mo S S Mo S S Mo S S Mo S S Mo S S Mo S S Mo S S Mo S S Mo S S Mo S S Mo S S Mo S S Mo S S Mo S S Mo S S Mo S S Mo S S Mo S S Mo S S Mo S S Mo S S Mo S S Mo S", "substrate_atoms": 88, "positions_from_the_learned_potential_A": [[4.18, 1.66, 7.76], [5.26, 3.82, 8.43], [5.23, 7.75, 8.49], [3.95, 5.89, 7.92], [1.4, 7.71, 9.98], [2.82, 1.78, 9.94], [2.81, 5.79, 10.02], [1.41, 3.87, 10.16], [4.22, 5.73, 11.96], [5.62, 7.84, 12.09], [5.62, 3.8, 12.08], [4.18, 1.89, 12.11], [1.41, 3.74, 13.98], [2.82, 5.83, 14.06], [2.82, 1.82, 14.06], [1.41, 7.92, 14.15], [4.23, 1.76, 15.98], [-0.0, 3.85, 16.07], [-0.0, 7.86, 16.07], [4.23, 5.95, 16.15], [1.41, 7.8, 17.99], [2.82, 1.87, 18.07], [2.82, 5.89, 18.07], [1.41, 3.97, 18.16], [4.23, 5.83, 19.99], [-0.0, 7.92, 20.08], [-0.0, 3.91, 20.08], [4.23, 1.99, 20.16], [1.41, 3.85, 22.0], [2.82, 5.94, 22.08], [2.82, 1.93, 22.08], [1.41, 0.01, 22.17], [4.19, 1.86, 24.02], [5.62, 3.94, 24.06], [5.63, 7.97, 24.09], [4.22, 6.05, 24.18], [1.4, 7.89, 26.03], [2.83, 1.96, 26.18], [2.82, 5.99, 26.13], [1.43, 4.06, 26.15], [3.98, 5.85, 28.2], [5.29, 15.97, 27.78], [5.28, 4.01, 27.65], [4.18, 2.09, 28.33], [4.18, 9.68, 7.76], [5.26, 11.84, 8.43], [5.23, 15.77, 8.49], [3.95, 13.91, 7.92], [1.4, 15.73, 9.98], [2.82, 9.8, 9.94], [2.81, 13.81, 10.02], [1.41, 11.9, 10.16], [4.22, 13.75, 11.96], [5.62, 15.86, 12.09], [5.62, 11.82, 12.08], [4.18, 9.91, 12.11], [1.41, 11.76, 13.98], [2.82, 13.86, 14.06], [2.82, 9.84, 14.06], [1.41, 15.95, 14.15], [4.23, 9.78, 15.98], [-0.0, 11.88, 16.07], [-0.0, 15.89, 16.07], [4.23, 13.97, 16.15], [1.41, 15.83, 17.99], [2.82, 9.9, 18.07], [2.82, 13.91, 18.07], [1.41, 11.99, 18.16], [4.23, 13.85, 19.99], [-0.0, 15.94, 20.08], [-0.0, 11.93, 20.08], [4.23, 10.01, 20.16], [1.41, 11.87, 22.0], [2.82, 13.96, 22.08], [2.82, 9.95, 22.08], [1.41, 8.03, 22.17], [4.19, 9.87, 24.02], [5.62, 11.96, 24.07], [5.63, 15.99, 24.08], [4.23, 14.06, 24.17], [1.42, 15.91, 26.0], [2.83, 9.97, 26.19], [2.83, 14.0, 26.12], [1.43, 12.08, 26.15], [3.98, 13.89, 28.2], [5.3, 7.95, 27.86], [5.28, 12.06, 27.65], [4.19, 10.14, 28.33], [5.49, 8.02, 52.72], [3.62, 8.02, 51.18], [5.49, 8.02, 49.64], [0.8, 6.41, 46.61], [4.56, 6.41, 45.07], [0.8, 6.42, 43.52], [4.56, 6.41, 40.44], [5.5, 8.02, 38.9], [4.56, 6.42, 37.36], [5.48, 8.02, 34.32], [3.6, 8.02, 32.78], [5.49, 8.01, 31.24], [5.49, 11.23, 52.72], [3.62, 11.23, 51.18], [5.49, 11.23, 49.64], [0.8, 9.62, 46.61], [4.56, 9.62, 45.07], [0.8, 9.62, 43.52], [4.56, 9.62, 40.44], [5.5, 11.23, 38.9], [4.56, 9.62, 37.36], [5.49, 11.22, 34.33], [3.61, 11.22, 32.79], [5.5, 11.24, 31.26], [2.67, 9.62, 52.72], [0.8, 9.62, 51.18], [2.67, 9.63, 49.64], [3.62, 8.02, 46.61], [1.74, 8.02, 45.07], [3.62, 8.02, 43.52], [1.74, 8.02, 40.44], [2.68, 9.62, 38.9], [1.74, 8.02, 37.36], [2.67, 9.62, 34.33], [0.79, 9.62, 32.79], [2.65, 9.62, 31.25], [5.49, 14.44, 52.72], [3.62, 14.44, 51.18], [5.49, 14.44, 49.64], [0.8, 12.83, 46.61], [4.56, 12.83, 45.07], [0.8, 12.83, 43.52], [4.56, 12.83, 40.44], [5.5, 14.44, 38.9], [4.56, 12.83, 37.36], [5.49, 14.43, 34.34], [3.62, 14.43, 32.79], [5.51, 14.44, 31.27], [2.67, 12.83, 52.72], [0.8, 12.83, 51.18], [2.67, 12.84, 49.64], [3.62, 11.23, 46.61], [1.74, 11.23, 45.07], [3.62, 11.23, 43.52], [1.74, 11.23, 40.44], [2.68, 12.83, 38.9], [1.74, 11.23, 37.36], [2.68, 12.83, 34.34], [0.81, 12.83, 32.8], [2.67, 12.83, 31.25], [5.49, 1.6, 52.72], [3.62, 1.6, 51.18], [5.49, 1.61, 49.64], [0.8, 16.04, 46.61], [4.56, 16.04, 45.07], [0.8, 16.04, 43.52], [4.56, 16.04, 40.44], [5.5, 1.6, 38.9], [4.56, 16.04, 37.36], [5.5, 1.6, 34.34], [3.62, 1.6, 32.79], [5.51, 1.59, 31.28], [2.67, 16.04, 52.72], [0.8, 16.04, 51.18], [2.67, 0.0, 49.64], [3.62, 14.44, 46.61], [1.74, 14.44, 45.07], [3.62, 14.44, 43.52], [1.74, 14.44, 40.44], [2.68, 16.04, 38.9], [1.74, 14.44, 37.36], [2.69, 16.04, 34.34], [0.81, 16.04, 32.81], [2.68, 16.04, 31.25], [5.49, 4.81, 52.72], [3.62, 4.81, 51.18], [5.49, 4.81, 49.64], [0.8, 3.21, 46.61], [4.56, 3.21, 45.07], [0.8, 3.21, 43.52], [4.56, 3.21, 40.44], [5.5, 4.81, 38.9], [4.56, 3.21, 37.36], [5.49, 4.81, 34.33], [3.61, 4.81, 32.79], [5.49, 4.79, 31.25], [2.67, 3.21, 52.72], [0.8, 3.21, 51.18], [2.67, 3.21, 49.64], [3.62, 1.6, 46.61], [1.74, 1.6, 45.07], [3.62, 1.6, 43.52], [1.74, 1.6, 40.44], [2.68, 3.21, 38.9], [1.74, 1.6, 37.36], [2.68, 3.21, 34.34], [0.81, 3.2, 32.8], [2.67, 3.2, 31.25], [2.67, 6.42, 52.72], [0.8, 6.42, 51.18], [2.67, 6.42, 49.64], [3.62, 4.81, 46.61], [1.74, 4.81, 45.07], [3.62, 4.81, 43.52], [1.74, 4.81, 40.44], [2.68, 6.41, 38.9], [1.74, 4.81, 37.36], [2.67, 6.42, 34.33], [0.79, 6.41, 32.79], [2.65, 6.41, 31.25]], "relaxed_positions_A": [[4.18, 1.66, 7.76], [5.26, 3.82, 8.43], [5.23, 7.75, 8.49], [3.95, 5.89, 7.92], [1.4, 7.71, 9.98], [2.82, 1.78, 9.94], [2.81, 5.79, 10.02], [1.41, 3.87, 10.16], [4.22, 5.73, 11.96], [5.62, 7.84, 12.09], [5.62, 3.8, 12.08], [4.18, 1.89, 12.11], [1.41, 3.74, 13.98], [2.82, 5.83, 14.06], [2.82, 1.82, 14.06], [1.41, 7.92, 14.15], [4.23, 1.76, 15.98], [0.0, 3.85, 16.07], [0.0, 7.86, 16.07], [4.23, 5.95, 16.15], [1.41, 7.8, 17.99], [2.82, 1.87, 18.07], [2.82, 5.89, 18.07], [1.41, 3.97, 18.16], [4.23, 5.83, 19.99], [0.0, 7.92, 20.08], [0.0, 3.91, 20.08], [4.23, 1.99, 20.16], [1.41, 3.85, 22.0], [2.82, 5.94, 22.08], [2.82, 1.93, 22.08], [1.41, 0.01, 22.17], [4.19, 1.86, 24.02], [5.62, 3.94, 24.07], [5.63, 7.97, 24.08], [4.23, 6.05, 24.18], [1.4, 7.89, 26.02], [2.83, 1.97, 26.19], [2.83, 6.0, 26.12], [1.43, 4.07, 26.15], [3.96, 5.85, 28.2], [5.29, 15.97, 27.75], [5.27, 4.02, 27.63], [4.19, 2.09, 28.34], [4.18, 9.68, 7.76], [5.26, 11.84, 8.43], [5.23, 15.77, 8.49], [3.95, 13.91, 7.92], [1.4, 15.73, 9.98], [2.82, 9.8, 9.94], [2.81, 13.81, 10.02], [1.41, 11.9, 10.16], [4.22, 13.75, 11.96], [5.62, 15.86, 12.09], [5.62, 11.82, 12.08], [4.18, 9.91, 12.11], [1.41, 11.76, 13.98], [2.82, 13.86, 14.06], [2.82, 9.84, 14.06], [1.41, 15.95, 14.15], [4.23, 9.78, 15.98], [0.0, 11.88, 16.07], [0.0, 15.89, 16.07], [4.23, 13.97, 16.15], [1.41, 15.83, 17.99], [2.82, 9.9, 18.07], [2.82, 13.91, 18.07], [1.41, 11.99, 18.16], [4.23, 13.85, 19.99], [0.0, 15.94, 20.08], [0.0, 11.93, 20.08], [4.23, 10.01, 20.16], [1.41, 11.87, 22.0], [2.82, 13.96, 22.08], [2.82, 9.95, 22.08], [1.41, 8.03, 22.17], [4.19, 9.87, 24.03], [5.62, 11.95, 24.07], [5.63, 16.0, 24.07], [4.23, 14.07, 24.17], [1.42, 15.91, 25.99], [2.83, 9.97, 26.2], [2.83, 14.01, 26.11], [1.44, 12.09, 26.15], [3.96, 13.89, 28.19], [5.29, 7.94, 27.83], [5.27, 12.06, 27.62], [4.2, 10.14, 28.34], [5.47, 8.02, 52.77], [3.59, 8.02, 51.22], [5.47, 8.02, 49.68], [0.77, 6.41, 46.66], [4.53, 6.41, 45.12], [0.77, 6.41, 43.57], [4.53, 6.41, 40.49], [5.47, 8.02, 38.95], [4.53, 6.41, 37.41], [5.47, 8.02, 34.34], [3.6, 8.02, 32.8], [5.49, 8.01, 31.26], [5.47, 11.22, 52.77], [3.59, 11.22, 51.22], [5.47, 11.23, 49.68], [0.77, 9.62, 46.66], [4.53, 9.62, 45.12], [0.77, 9.62, 43.57], [4.53, 9.62, 40.49], [5.47, 11.22, 38.95], [4.53, 9.62, 37.41], [5.48, 11.22, 34.35], [3.61, 11.22, 32.81], [5.49, 11.24, 31.28], [2.65, 9.62, 52.77], [0.77, 9.62, 51.22], [2.65, 9.62, 49.68], [3.59, 8.01, 46.66], [1.72, 8.02, 45.12], [3.59, 8.02, 43.57], [1.71, 8.01, 40.49], [2.66, 9.62, 38.95], [1.71, 8.02, 37.41], [2.66, 9.62, 34.35], [0.79, 9.62, 32.81], [2.65, 9.62, 31.27], [5.47, 14.43, 52.77], [3.59, 14.43, 51.22], [5.47, 14.44, 49.68], [0.77, 12.83, 46.66], [4.53, 12.83, 45.12], [0.77, 12.83, 43.57], [4.53, 12.83, 40.49], [5.47, 14.43, 38.95], [4.53, 12.83, 37.41], [5.49, 14.43, 34.36], [3.62, 14.43, 32.81], [5.5, 14.44, 31.28], [2.65, 12.83, 52.77], [0.77, 12.83, 51.22], [2.65, 12.83, 49.68], [3.59, 11.22, 46.66], [1.72, 11.22, 45.12], [3.59, 11.22, 43.57], [1.71, 11.22, 40.49], [2.66, 12.83, 38.95], [1.71, 11.22, 37.41], [2.68, 12.83, 34.35], [0.8, 12.83, 32.83], [2.66, 12.83, 31.27], [5.47, 1.6, 52.77], [3.59, 1.6, 51.22], [5.47, 1.6, 49.68], [0.77, 16.04, 46.66], [4.53, 16.04, 45.12], [0.77, 16.04, 43.57], [4.53, 16.04, 40.49], [5.47, 1.6, 38.95], [4.53, 16.04, 37.41], [5.49, 1.6, 34.36], [3.62, 1.6, 32.81], [5.51, 1.59, 31.3], [2.65, 16.04, 52.77], [0.77, 16.04, 51.22], [2.65, -0.0, 49.68], [3.59, 14.43, 46.66], [1.72, 14.43, 45.12], [3.59, 14.43, 43.57], [1.71, 14.43, 40.49], [2.66, 16.04, 38.95], [1.71, 14.43, 37.41], [2.68, 16.04, 34.35], [0.81, 16.04, 32.83], [2.68, 16.04, 31.27], [5.47, 4.81, 52.77], [3.59, 4.81, 51.22], [5.47, 4.81, 49.68], [0.77, 3.2, 46.66], [4.53, 3.2, 45.12], [0.77, 3.2, 43.57], [4.53, 3.2, 40.49], [5.47, 4.81, 38.95], [4.53, 3.2, 37.41], [5.48, 4.81, 34.35], [3.61, 4.81, 32.81], [5.49, 4.8, 31.27], [2.65, 3.2, 52.77], [0.77, 3.2, 51.22], [2.65, 3.21, 49.68], [3.59, 1.6, 46.66], [1.72, 1.6, 45.12], [3.59, 1.6, 43.57], [1.71, 1.6, 40.49], [2.66, 3.2, 38.95], [1.71, 1.6, 37.41], [2.68, 3.21, 34.35], [0.8, 3.2, 32.83], [2.66, 3.2, 31.27], [2.65, 6.41, 52.77], [0.77, 6.41, 51.22], [2.65, 6.41, 49.68], [3.59, 4.81, 46.66], [1.72, 4.81, 45.12], [3.59, 4.81, 43.57], [1.71, 4.81, 40.49], [2.66, 6.41, 38.95], [1.71, 4.81, 37.41], [2.66, 6.41, 34.35], [0.79, 6.41, 32.81], [2.65, 6.41, 31.27]], "largest_force_eV_per_A": 0.036}, "run_times": ["structure search with the learned potential PET-MAD and D3 (208 atoms): 286 s on 16 vCPUs (Intel Xeon).", "r²SCAN+rVV10 potentials and edges of a bulk crystal in our DFT code, 2 runs (3 to 4 atoms): 5 to 9 s each on 16 vCPUs (AMD EPYC).", "HSE06 band edges of a bulk crystal in our DFT code, 2 runs (3 to 4 atoms): 8 to 17 s each on 16 vCPUs (AMD EPYC).", "r²SCAN+rVV10 relaxation of a slab in our DFT code, 3 runs (88 to 208 atoms): 110 to 535 s each on 16 vCPUs (AMD EPYC).", "r²SCAN+rVV10 single point of a slab in our DFT code, 3 runs (88 to 208 atoms): 43 to 259 s each on 16 vCPUs (AMD EPYC)."]}